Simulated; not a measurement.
{"formula": "KBiZn4O7", "space_group": "P6_3mc", "property": "Bader charges", "method": {"name": "r²SCAN, with Bader's analysis of the density", "program": "our DFT code", "known_error": "In our tests on over 100 crystals, our DFT code's and VASP's mean charges of an element differed by 0.01 e in the median, and by about 0.3 e at most, in perchlorates, where our DFT code's match a calculation with all the electrons."}, "notes": ["Sites are numbered by element in the order of the structure's list, and are given only where an element's atoms differ by 0.05 e or more.", "A Bader charge is not an oxidation state: in a salt it's usually smaller, and in an alloy it also counts how the atoms share the space.", "Our own script averages the atoms' charges, and gives any maximum of the density on a bond between two like atoms of a non-metal or metalloid to those atoms.", "The values leave out spin–orbit coupling.", "The remaining notes are on the crystal's structure and ground state.", "The gap of an oxide of Zn, Cd, In or tetravalent Sn in r²SCAN is often half the real one."], "structure": {"cell": {"a": 6.246, "c": 10.159}, "sites": [["K", "2b", "1/3", "2/3", 0], ["Bi", "2b", "1/3", "2/3", 0.3742], ["Zn", "2a", 0, 0, 0.4322], ["Zn", "6c", 0.1706, 0.8294, 0.6863], ["O", "2a", 0, 0, 0.241], ["O", "6c", 0.1719, 0.8281, 0.4947], ["O", "6c", 0.4946, 0.5054, 0.2546]], "relaxed_in": "r²SCAN", "starting_structure": "a guess, made by putting other elements into another crystal's structure, and relaxing or resizing it with learned potentials"}, "values": {"mean_charges_e": {"K": 0.87, "Bi": 2.59, "Zn": 1.3, "O": -1.24}, "charges_of_unlike_sites_e": {"O1": -1.29, "O2": -1.23, "O3": -1.23}, "mean_basin_volumes_Å3": {"K": 19.1, "Bi": 12.9, "Zn": 10.4, "O": 14.0}}, "ground_state": {"method": "r²SCAN", "program": "our DFT code", "energy_above_hull_meV_per_atom": 0, "magnetic_order": "none"}, "run_times": {"this_property": ["Our DFT code, r²SCAN single point with Bader charges (26 atoms, 144 k-points): 80 s on 4 vCPUs (Intel Xeon)."]}}